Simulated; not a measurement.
{"reaction": "Cu(iPr-amd) + CH3 → Cu(CH3CH(CH3)NC(CH2)NCH(CH3)CH3) + CH4", "what": "Abstraction in the gas: CH3 takes H from C.", "abbreviations": {"iPr-amd": "N,N'-diisopropylacetamidinate, C8H17N2"}, "about": "One reaction of two uncharged molecules in the gas. The first is a precursor for atomic layer or chemical vapour deposition, a fragment of one or the product of its earlier exchanges, and the other a co-reactant, etchant, by-product or radical that it may meet. Such reactions run where doses overlap, and are only analogues of those on a surface. The reaction was listed by rule, so the same pair may react faster in another way, and its molecules may never have been made. Each is taken as a monomer, though some, such as BH3 and many of Al's, dimerise. Formulas show which atoms are joined, and no multiple bonds.", "method": {"program": "PySCF 2.15.1, in Gaussian basis sets with density fitting. Elements beyond Kr have scalar-relativistic core potentials, and lighter ones no relativity.", "search": "The learned potential OrbMol-v2 searched each molecule's shapes, conformers and spins. It sought the path from random guesses with the bonds half made, and by drawing the free molecules together, and followed each saddle down on both sides. Isomers of one complex are taken to interconvert freely.", "structures": "The lowest few forms of each molecule and the lowest path's saddles were relaxed in ωB97X-D3(BJ), in def2-TZVP with def2-SVP on C and H. So were that path's intermediates, and the reactants' complex and the deepest one where the potential binds them by over 34 kJ/mol, in one whole spin. That functional also gave the harmonic vibrations (by finite differences), the dipoles, the Mayer bond orders and the Hirshfeld charges, whose free atoms are spherical, spin-restricted Hartree–Fock ones.", "energies": "Single points on those structures in def2-TZVPD, with no counterpoise correction. ωB97M-V is the main method, and each molecule has the spin that is lowest in it. Open shells are unrestricted, and so is a singlet saddle, pair's complex or molecule with a partly filled d shell, where ωB97X-D3(BJ) finds that lower. Those states were tested for stability only in that functional, from which the others start. The d⁰ molecules of Cr, Ru and Os were tested too, unless a doubt says otherwise, but are taken as open shells only where all four functionals prefer that by 8 kJ/mol or more, since exact exchange favours it. Other singlet molecules are restricted and untested. r²SCAN has no exact exchange, and usually puts barriers too low. Spin–orbit coupling is left out, but for the levels of free O, OH and halogen atoms, which are from separate first-order PBE0 runs in our DFT code.", "thermal_terms": "Ideal gases at 1 bar, of rigid rotors with unscaled harmonic vibrations, each in one conformer. The entropy of modes under about 100 cm⁻¹ is damped by Grimme's formula. All the methods share these terms.", "rates": "Transition-state theory from the free reactants over each saddle, with Eckart's tunnelling. That is in series with their meeting, as hard spheres 5 Å across, and with the products' parting, by detailed balance with such a meeting (or for a single product, with its falling apart at kT/h). They're forward rates, in the limit of high pressure, with any complex in a steady state. An error of 10 kJ/mol changes one eightfold at 300 °C. The shared entropies' error can be tenfold too, and isn't in the spread."}, "known_errors": ["Against measurements on small molecules, ωB97M-V missed three of our five marks. Its reaction enthalpies are off by 7 kJ/mol on average (8%) in 27 cases with no transition metal, which passed, and by 20 (24%) in 14 with one, which missed. Its 16 rates of abstraction are off threefold on average, which passed. Its 12 other rates are off twentyfold, and their changes between like cases by 106%, which missed. The worst are its only two of transition metals: Ti(NMe2)4 with NH3 is ten million times too slow, for no known reason, and Fe(CO)4 with H2, which changes spin, 20,000 times too fast. Its 20 activation energies are off by 7 kJ/mol (42%), which missed. In that order CCSD(T), which lacks that Ti case, is off by 6%, 16%, elevenfold, eightfold and 21%. Four more cases have no calculated rate. Nearly all the rates are of silanes and germanes, and none is of Mo, W, Ru, Rh or Ir, nor of an exchange between centres, a silylation, an addition to an oxo or a transfer of O.", "In 47 random cases with a rate, most of them small, a separate search from other random starts gave one over ten times higher in 1 (2%), by 300,000 times, and over ten times lower in 2.", "DFT refines only the potential's lowest saddle for a stage, unless that fails. "], "molecules": {"Cu(iPr-amd)": {"spin": "singlet", "reacting_bonds": ["C–H 1.10 Å, order 0.94"], "charges_e": ["Cu +0.36", "C -0.11"], "dipole_D": 0.46, "symmetry_number": 2}, "CH3": {"spin": "doublet", "dipole_D": 0.0, "symmetry_number": 6}, "Cu(CH3CH(CH3)NC(CH2)NCH(CH3)CH3)": {"spin": "doublet", "charges_e": ["Cu +0.37"], "dipole_D": 0.56, "symmetry_number": 2}, "CH4": {"spin": "singlet", "reacting_bonds": ["C–H 1.10 Å, order 1.00"], "dipole_D": 0.0, "symmetry_number": 12}}, "reaction_enthalpy_at_298_K_kJ_mol": {"ωB97M-V": -34.4, "PW6B95-D3(BJ)": -41.5, "PBE0-D3(BJ)": -38.1, "r²SCAN-D4": -42.6, "range": "8.2 kJ/mol, 21% of their mean size", "signs": "agree"}, "of_which_zero_point_kJ_mol": 3.5, "reaction_entropy_at_298_K_J_mol_K": -8.7, "ωB97M-V_reaction_free_energy_at_1_bar_kJ_mol": {"100 °C": -31.1, "200 °C": -30.2, "300 °C": -29.2, "400 °C": -28.2}, "paths": [{"whole_spin": "doublet", "tries": 224, "path": "The lowest found. A lower one may exist.", "stages": [{"saddle_between": "the reactants' complex and the products' complex, by descents on the potential, whose saddle is like this one", "imaginary_mode_cm-1": "1752i", "enthalpy_over_the_free_reactants_at_298_K_kJ_mol": {"ωB97M-V": 41.3, "PW6B95-D3(BJ)": 31.1, "PBE0-D3(BJ)": 25.9, "r²SCAN-D4": 23.8, "range": "17.5 kJ/mol, 57% of their mean size", "signs": "agree"}, "of_which_zero_point_kJ_mol": -2.5, "entropy_at_298_K_J_mol_K": -135.3, "parting": ["C–H 1.30 Å, order 0.55"], "forming": ["C–H 1.39 Å, order 0.51"], "charge_on_the_first_reactants_atoms_e": -0.01, "spin_on_them": 0.47, "structure_Å": "Cu 0.00 0.00 0.00; C -2.69 -0.93 -2.67; H -2.40 -1.72 -3.37; H -3.64 -1.47 -1.96; H -3.17 -0.09 -3.18; C -1.64 -0.56 -1.68; N -0.84 -1.46 -1.12; C -0.79 -2.86 -1.51; H -1.79 -3.20 -1.83; C 0.19 -3.08 -2.67; H -0.10 -2.49 -3.55; H 0.24 -4.14 -2.96; H 1.20 -2.75 -2.37; C -0.39 -3.69 -0.29; H -1.12 -3.55 0.52; H -0.34 -4.76 -0.54; H 0.60 -3.37 0.07; N -1.47 0.68 -1.22; C -2.30 1.81 -1.58; H -2.55 1.78 -2.66; C -3.61 1.83 -0.79; H -4.23 2.71 -1.04; H -3.39 1.86 0.29; H -4.20 0.92 -0.98; C -1.50 3.09 -1.34; H -2.08 3.99 -1.61; H -1.23 3.17 -0.27; H -0.57 3.08 -1.93; C -4.58 -2.07 -1.14; H -4.65 -3.10 -1.49; H -5.50 -1.48 -1.28; H -4.13 -1.96 -0.14"}]}], "rates": {"°C": [100, 200, 300, 400], "log10_rate_constant_cm3_per_molecule_and_s": {"ωB97M-V": [-18.4, -17.5, -16.8, -16.3], "PW6B95-D3(BJ)": [-17.0, -16.4, -15.9, -15.5], "PBE0-D3(BJ)": [-16.3, -15.8, -15.4, -15.1], "r²SCAN-D4": [-16.1, -15.6, -15.2, -14.9], "range": [2.3, 1.9, 1.6, 1.4]}, "ωB97M-V_log10_chance_per_collision": [-9.1, -8.3, -7.7, -7.2], "ωB97M-V_limited_at_300_°C_by": "a saddle", "ωB97M-V_tunnelling_factor_at_the_highest_saddle": [9.8, 3.8, 2.4, 1.9]}, "run_times": ["search over shapes, conformers and spins, with the learned potential OrbMol-v2, 2 runs (27 to 28 atoms): 110 to 116 s each on 16 vCPUs (AMD EPYC).", "ωB97X-D3(BJ) relaxations and vibrations, and single points in four functionals, in PySCF, 2 runs (27 to 28 atoms): 2,602 to 4,767 s each on 16 vCPUs (AMD EPYC).", "search over shapes, conformers and spins, with the learned potential OrbMol-v2, 2 runs (4 to 5 atoms): 9 to 13 s each on 4 vCPUs (AMD EPYC, Intel Xeon).", "ωB97X-D3(BJ) relaxations and vibrations, and single points in four functionals, in PySCF, 2 runs (4 to 5 atoms): 15 to 17 s each on 4 vCPUs (AMD EPYC).", "search for a reaction's path, with the learned potential OrbMol-v2, 2 runs (32 atoms): 725 to 738 s each on 16 vCPUs (Intel Xeon).", "ωB97X-D3(BJ) saddle search and vibrations, and single points in four functionals, in PySCF (32 atoms): 5,570 s on 16 vCPUs (AMD EPYC)."]}